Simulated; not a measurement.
{"formula": "Y3P2", "space_group": "Pnma", "property": "magnetic ground state among collinear orders", "method": {"name": "r²SCAN", "program": "dft", "known_error": "On metals with no moment on V to Ni or in an f shell in our tests, it told rightly whether a magnet has a net moment or is an antiferromagnet in 4 of 7, gave moments to 7 of 18 that have no magnetic order, and made weak magnets' moments several times too large. Its competing phases and elements may have used any of our builds. Put on one zero, their energies agreed within 0.13 meV per atom in nine of ten, but about one magnetic run in fifty ended in another state."}, "notes": ["The moments are spins alone, and a site's is that within a sphere whose radius is about 0.4 of its atom's shortest bond.", "A label such as Y1 counts that element's sites, in the structure's order."], "caution": "Some of these results are doubtful; see the notes after them.", "values": {"magnetic_order": "antiferromagnetic", "kind_of_order_is_decided_in_this_method": true, "net_moment_μB_per_formula_unit": 0.0, "site_moments_μB": {"Y1": [0.16, -0.16], "Y3": [0.11, -0.11]}, "list_of_orders": [{"order": "the ground state's order (spins opposed in all of the Y1–Y1 pairs at 6.01 Å)", "energy_meV_per_magnetic_atom": -9.1}, {"order": "parallel spins (0.1 μB on Y)", "energy_meV_per_magnetic_atom": 0.0}, {"order": "no moments", "energy_meV_per_magnetic_atom": 16.4}]}, "structure": {"cell": {"a": 10.926, "b": 3.963, "c": 10.853}, "sites": [["Y", "4c", 0.047, 0.25, 0.1326], ["Y", "4c", 0.2218, 0.25, 0.8044], ["Y", "4c", 0.3768, 0.25, 0.0621], ["P", "4c", 0.3134, 0.25, 0.4983], ["P", "4c", 0.4893, 0.25, 0.8195]], "relaxed_in": "r²SCAN", "starting_structure": "a guess, made by putting other elements into another crystal's structure, and relaxing or resizing it with learned potentials"}, "ground_state": {"method": "r²SCAN", "program": "dft", "energy_above_hull_meV_per_atom": 72}, "notes_on_the_results": {"notes": ["By their coarse meshes of k-points, the list's energies can be several meV off.", "Spins are parallel out to 3.68 Å, and opposed in all of the Y1–Y3 pairs at 3.80 Å and in none of the Y1–Y1 pairs at 3.96 Å. Only some starts reach its moments, and DFT often gives such a metal moments that the real one lacks, so this one's may not be real.", "This is the lowest state found from eight collinear starts. The list's distances and energies, per magnetic atom, are from rougher runs with fewer k-points, on the structure relaxed from parallel spins. With the two compared states relaxed and with the full k-points, this state lies 10.7 meV per magnetic atom below parallel spins. The atoms that count as magnetic here are 2/3 of the Y."]}}